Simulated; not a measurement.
{"formula": "Sr5In5Si", "space_group": "P-6m2", "property": "Bader charges", "method": {"name": "r²SCAN, with Bader's analysis of the density", "program": "our DFT code", "known_error": "In our tests on over 100 crystals, our DFT code's and VASP's mean charges of an element differed by 0.01 e in the median, and by about 0.3 e at most, in perchlorates, where our DFT code's match a calculation with all the electrons."}, "notes": ["Sites are numbered by element in the order of the structure's list, and are given only where an element's atoms differ by 0.05 e or more.", "A Bader charge is not an oxidation state: in a salt it's usually smaller, and in an alloy it also counts how the atoms share the space.", "Our own script averages the atoms' charges, and gives any maximum of the density on a bond between two like atoms of a non-metal or metalloid to those atoms.", "Electrons between the atoms, as in an electride, count as an atom's unless the density has a maximum there."], "structure": {"cell": {"a": 6.016, "c": 11.193}, "sites": [["Sr", "1a", 0, 0, 0], ["Sr", "2h", "1/3", "2/3", 0.312], ["Sr", "2i", "2/3", "1/3", 0.1853], ["In", "2g", 0, 0, 0.287], ["In", "3k", 0.8279, 0.1721, 0.5], ["Si", "1c", "1/3", "2/3", 0]], "relaxed_in": "r²SCAN", "starting_structure": "a guess, made by putting other elements into a known structure and scaling its cell"}, "values": {"mean_charges_e": {"Sr": 1.28, "In": -0.81, "Si": -2.34}, "charges_of_unlike_sites_e": {"In1": -1.23, "In2": -0.52}, "mean_basin_volumes_Å3": {"Sr": 23.6, "In": 34.3, "Si": 61.4}}, "ground_state": {"method": "r²SCAN", "program": "our DFT code", "energy_above_hull_meV_per_atom": 145, "magnetic_order": "none"}, "run_times": {"this_property": ["Our DFT code, r²SCAN single point with Bader charges (11 atoms, 320 k-points): 34 s on 4 vCPUs (AMD EPYC)."]}}